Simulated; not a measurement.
{"material": "P-6m2 WC(10-10) on F-43m ScNiBi(100)", "family": "metals on semiconductors and insulators", "design": {"substrate": "ScNiBi", "film": "WC", "fit": 1}, "method": "One abrupt interface between two stoichiometric slabs in vacuum, at 0 K, with the film strained to the substrate. Indices are on the axes of each space group's standard setting. Each crystal was relaxed beforehand in r²SCAN+rVV10 in VASP. The learned potential PET-MAD ranked its faces and endings, and with D3 chose the arrangement, and but for magnetic metals and some other magnets set the film's thinning and inner displacements and each slab's far face, which DFT holds as they are. r²SCAN+rVV10 in our DFT code (PAW, 480 eV, dipole correction) relaxed up to 6 Å on each side of the interface, and the same atoms of each slab alone, for up to three pairs of endings. The values are those of the pair with the highest work of separation less the cost of its two cuts, which is the potential's less what the bare slabs gain in DFT. Band edges are those of the unstrained bulk crystals in HSE06, plus any spin–orbit shift from r²SCAN in VASP, lined up by the atoms' potentials in each slab's middle, and followed to the interface along any field there.", "check_against_measurements": {"summary": "The barriers were compared with published measurements on 249 pairs, whatever face was measured and with a pair's two barriers related by its measured gap, and were 0.45 eV off for electrons and 0.53 for holes (root mean square), with the largest misses on wide gaps. Their differences between two substrates under one metal beat predicting none, though for electrons only narrowly without the gaps of over 5 eV, but those between two metals on one substrate didn't: they were 0.44 eV off against 0.38, though 70% of those measured at 0.2 eV or more had the right sign. The works were compared with those of 62 pairs, mostly from liquid drops on ceramics or glass and then raised by 28% (the median by which the solid metals' calculated surface energies exceed their liquids' measured surface tensions), and were 0.76 J/m² too high on average, most of all on nitrides, SiC and diamond, and their differences were worse than predicting none (1.04 against 0.54 J/m²). The dipole is unchecked. Where two metals' barriers were calculated to differ by 0.65 eV or more, the measured difference was typically a third of that, so a ranking of metals is the calculation's, and may not hold in real contacts. The 25 electron barriers that were calculated at 0.6 eV or less, with 1.5 eV or more for holes, were 0.5 eV too low on average. About a fifth of the library was added after this comparison: most of its magnets, ordered alloys and semimetals, every crystal of over 24 atoms, and those with Pr, Nd or a noble gas. Eleven electron barriers with those metals, seven of them Cr's, were then 0.77 eV off, or 0.43 without Cr on BN, which was 2.2 eV too low. Three more were stopped unfinished.", "properties": {"electron barrier": {"bar": "missed, with an error in a change of substrate of 0.63 eV, against a bar of 0.40 and 1.31 for predicting no change", "least_change_taken_as_resolved": "0.65 eV"}, "hole barrier": {"bar": "missed, with an error in a change of substrate of 0.80 eV, against a bar of 0.40 and 1.71 for predicting no change", "least_change_taken_as_resolved": "0.8 eV"}}, "failed": {"a barrier's change between two metals on one substrate": "an error of 0.44 eV, against a bar of 0.40 and 0.38 for predicting no change", "work of separation": "an error in a change of 1.04 J/m², against a bar of 0.45 and 0.54 for predicting no change"}}, "known_limit": "Against measurements of liquid metals on crystals with a gap, this method's works of separation did worse than predicting no change. They are those of ideal, clean faces, and can be many times the measured ones, above all on diamond, SiC and nitrides. Our DFT code often warns that a k-mesh, which is shifted off Γ, lacks the crystal's symmetry. For 107 bulk crystals with that warning, the HSE06 gaps were within 0.1 eV of VASP's. Its effect on the slabs is untested.", "warnings": ["Spin–orbit coupling may close or invert ScNiBi's gap, which these edges don't allow for, so they may be out by a few tenths of an eV.", "Nothing tests how far the two crystals would react in time, or whether this interface could be grown. Other faces, endings or oxygen contents can give very different values."], "caution": "Some of these results are doubtful; see the notes after them.", "substrate": {"formula": "ScNiBi", "space_group": "F-43m", "lattice_lengths_A": [6.195, 6.195, 6.195], "face": "(100)", "cells_in_the_ending": 2, "outer_planes_before_relaxing": "Ni, Sc₂Bi₂ at 1.5 Å", "on_the_relaxed_bare_face": "each element's outermost atom lies at a depth of 0.0 Å for Ni, 1.0 Å for Bi and 1.3 Å for Sc", "hse06_gap_eV": 0.2, "r2scan_rvv10_gap_without_spin_orbit_coupling_eV": 0.26, "spin_orbit_coupling_included": true, "bare_ionisation_energy_eV": 3.68, "bare_electron_affinity_eV": 3.47}, "film": {"formula": "WC", "space_group": "P-6m2", "lattice_lengths_A": [2.905, 2.905, 2.833], "face": "(10-10)", "cells_in_the_ending": 1, "outer_planes_before_relaxing": "C, W at 0.8 Å, C at 2.5 Å", "on_the_relaxed_bare_face": "each element's outermost atom lies at a depth of 0.0 Å for C and 0.7 Å for W", "note": "The lattice lengths are the unstrained crystal's, and the bare levels the strained film's.", "bare_work_function_eV": 5.63}, "fit": "5 cells of WC(10-10) on 2 of ScNiBi(100), with [2-423] along [001], in 38.4 Å² and 98 atoms; the film is strained by −2.2% and −4.6% in the plane and +2.0% along its normal", "values": {"electron_barrier_eV": 0.38, "hole_barrier_eV": -0.17, "work_of_separation_J_per_m2": 2.96, "shortest_distance_across_A": 1.93, "interface_dipole_eV": 1.78}, "standard_errors": {"electron_barrier_eV": 0.2, "hole_barrier_eV": 0.2, "interface_dipole_eV": 0.2}, "definitions": {"electron_barrier_eV": "The substrate's conduction edge less the Fermi level.", "hole_barrier_eV": "The Fermi level less the substrate's valence edge.", "work_of_separation_J_per_m2": "The energy to part the interface into two relaxed slabs, with the film still strained.", "shortest_distance_across_A": "The shortest distance between an atom of the substrate and one of the film.", "interface_dipole_eV": "How far joining raises the film's levels against the substrate's, from where a common vacuum level puts them.", "standard_errors": "Rough allowances for tied endings, a field in a slab, charge in r²SCAN's bands or a semimetal's gap on the k-mesh. They aren't statistical, and leave out the method's own error."}, "search": ["the learned potential PET-MAD, with D3's dispersion, relaxed 32 placings, and has a work of separation of 3.01 J/m² for this one", "ScNiBi(100) is made neutral by a partly filled outer plane, and ends, before relaxing and in 2 cells of its face, in Ni, Sc₂Bi₂ at 1.5 Å", "WC ends, before relaxing and in one cell of its face, in C, W at 0.8 Å, C at 2.5 Å"], "other_endings": [], "bonding": "shortest distance across 1.93 Å (C–Ni, the film's atom first); contacts within 1.17 times their covalent radii and 0.7 Å of both atoms' shortest: C–Ni 5.2 per nm² at 1.93 Å, C–Sc 5.2 per nm² at 2.22 Å, W–Ni 5.2 per nm² at 2.62 Å", "structure": {"cell_A": [[4.381, 4.381, 0.0], [-4.381, 4.381, 0.0], [0.0, 0.0, 50.4]], "symbols": "Ni Sc Bi Sc Bi Ni Ni Sc Bi Sc Bi Ni Ni Sc Bi Sc Bi Ni Ni Sc Bi Sc Bi Ni Ni Sc Bi Sc Bi Ni Ni Sc Bi Sc Bi Ni Ni Sc Bi Sc Bi Ni Ni Sc Bi Sc Bi Ni W C W C W C W C W C W C W C W C W C W C W C W C W C W C W C W C W C W C W C W C W C W C W C W C W C", "substrate_atoms": 48, "positions_from_the_learned_potential_A": [[2.18, 4.38, 6.94], [2.19, 2.29, 8.24], [-0.14, 4.39, 7.98], [2.19, 6.49, 8.24], [-4.25, 4.39, 7.98], [-0.0, 2.19, 9.68], [-0.0, 6.58, 9.68], [-0.0, 0.0, 11.16], [2.19, 6.57, 11.24], [-0.0, 4.38, 11.17], [2.19, 2.19, 11.24], [2.19, 4.38, 12.75], [-2.19, 4.38, 12.75], [2.19, 2.19, 14.3], [0.0, 4.38, 14.3], [-2.19, 2.19, 14.3], [-0.0, 8.76, 14.3], [0.0, 2.19, 15.85], [0.0, 6.57, 15.85], [-4.38, 4.38, 17.4], [2.19, 6.57, 17.4], [0.0, 4.38, 17.4], [2.19, 2.19, 17.4], [2.19, 4.38, 18.95], [-2.19, 4.38, 18.95], [2.19, 2.19, 20.5], [-0.0, 4.38, 20.5], [2.19, 6.57, 20.5], [4.38, 4.38, 20.5], [0.0, 2.19, 22.04], [0.0, 6.57, 22.04], [-4.38, 4.38, 23.59], [2.19, 6.57, 23.59], [0.0, 4.38, 23.59], [2.19, 2.19, 23.59], [2.19, 4.38, 25.14], [-2.19, 4.38, 25.14], [2.19, 2.19, 26.61], [0.01, 4.39, 26.76], [-2.18, 2.2, 26.61], [4.37, 4.38, 26.76], [0.0, 2.19, 28.21], [0.0, 6.57, 28.21], [4.14, 4.45, 30.36], [-2.2, 2.27, 29.6], [0.25, 4.32, 30.35], [-2.18, 6.49, 29.61], [-2.18, 4.37, 31.09], [2.64, 5.69, 43.46], [0.88, 4.81, 42.66], [2.2, 4.38, 40.97], [1.32, 6.13, 40.08], [2.64, 5.69, 38.39], [0.89, 4.82, 37.51], [2.2, 4.38, 35.81], [1.32, 6.13, 34.93], [2.64, 5.68, 33.19], [0.87, 4.81, 32.43], [1.76, 3.06, 43.46], [0.01, 2.18, 42.66], [1.32, 1.75, 40.97], [0.44, 3.5, 40.08], [1.76, 3.06, 38.39], [0.01, 2.19, 37.51], [1.33, 1.75, 35.82], [0.46, 3.49, 34.95], [1.76, 3.07, 33.19], [0.01, 2.18, 32.44], [-3.5, 4.81, 43.46], [3.51, 3.94, 42.66], [0.45, 7.88, 40.97], [-0.43, 0.87, 40.08], [-3.5, 4.82, 38.39], [3.51, 3.94, 37.51], [0.44, 7.88, 35.82], [-0.45, 0.88, 34.95], [-3.51, 4.82, 33.29], [3.53, 3.93, 32.44], [0.01, 6.56, 43.46], [-1.75, 5.69, 42.66], [-0.43, 5.25, 40.97], [-1.31, 7.01, 40.08], [0.01, 6.57, 38.39], [-1.74, 5.69, 37.51], [-0.42, 5.25, 35.82], [-1.3, 7.0, 34.93], [0.01, 6.56, 33.2], [-1.75, 5.64, 32.5], [-0.87, 3.94, 43.46], [-2.62, 3.06, 42.66], [-1.31, 2.62, 40.97], [-2.18, 4.38, 40.08], [-0.87, 3.94, 38.39], [-2.62, 3.06, 37.51], [-1.31, 2.62, 35.82], [-2.18, 4.38, 34.98], [-0.85, 3.92, 33.28], [-2.61, 3.11, 32.5]], "relaxed_positions_A": [[2.18, 4.38, 6.94], [2.19, 2.29, 8.24], [-0.14, 4.39, 7.98], [2.19, 6.49, 8.24], [-4.25, 4.39, 7.98], [-0.0, 2.19, 9.68], [-0.0, 6.58, 9.68], [-0.0, 0.0, 11.16], [2.19, 6.57, 11.24], [-0.0, 4.38, 11.17], [2.19, 2.19, 11.24], [2.19, 4.38, 12.75], [-2.19, 4.38, 12.75], [2.19, 2.19, 14.3], [0.0, 4.38, 14.3], [-2.19, 2.19, 14.3], [0.0, 8.76, 14.3], [0.0, 2.19, 15.85], [0.0, 6.57, 15.85], [-4.38, 4.38, 17.4], [2.19, 6.57, 17.4], [0.0, 4.38, 17.4], [2.19, 2.19, 17.4], [2.19, 4.38, 18.95], [-2.19, 4.38, 18.95], [2.19, 2.19, 20.5], [0.0, 4.38, 20.5], [2.19, 6.57, 20.5], [4.38, 4.38, 20.5], [0.0, 2.19, 22.04], [0.0, 6.57, 22.04], [-4.38, 4.38, 23.59], [2.19, 6.57, 23.59], [0.0, 4.38, 23.59], [2.19, 2.19, 23.59], [2.19, 4.38, 25.14], [-2.19, 4.38, 25.14], [2.19, 2.19, 26.63], [0.0, 4.38, 26.76], [-2.18, 2.19, 26.62], [4.38, 4.38, 26.76], [0.0, 2.19, 28.25], [0.0, 6.57, 28.22], [4.1, 4.45, 30.38], [-2.22, 2.26, 29.62], [0.29, 4.31, 30.37], [-2.16, 6.5, 29.62], [-2.19, 4.38, 31.1], [2.63, 5.69, 43.46], [0.88, 4.81, 42.66], [2.2, 4.37, 40.97], [1.32, 6.13, 40.09], [2.63, 5.69, 38.39], [0.88, 4.81, 37.52], [2.2, 4.37, 35.81], [1.32, 6.13, 34.93], [2.64, 5.69, 33.21], [0.88, 4.81, 32.46], [1.76, 3.06, 43.46], [0.0, 2.18, 42.66], [1.32, 1.75, 40.97], [0.44, 3.5, 40.09], [1.76, 3.06, 38.39], [0.01, 2.18, 37.52], [1.32, 1.75, 35.83], [0.46, 3.49, 34.96], [1.75, 3.06, 33.21], [0.01, 2.18, 32.45], [-3.5, 4.81, 43.46], [3.51, 3.93, 42.66], [0.44, 7.88, 40.97], [-0.43, 0.87, 40.09], [-3.5, 4.81, 38.39], [3.51, 3.94, 37.52], [0.44, 7.88, 35.82], [-0.44, 0.87, 34.96], [-3.51, 4.83, 33.32], [3.52, 3.94, 32.46], [0.01, 6.56, 43.46], [-1.75, 5.68, 42.66], [-0.43, 5.25, 40.97], [-1.31, 7.0, 40.09], [0.01, 6.56, 38.39], [-1.75, 5.69, 37.52], [-0.43, 5.25, 35.82], [-1.31, 7.0, 34.93], [0.01, 6.56, 33.22], [-1.74, 5.63, 32.5], [-0.87, 3.93, 43.46], [-2.63, 3.06, 42.66], [-1.31, 2.62, 40.97], [-2.19, 4.37, 40.09], [-0.87, 3.94, 38.39], [-2.62, 3.06, 37.52], [-1.31, 2.62, 35.83], [-2.18, 4.37, 34.98], [-0.86, 3.92, 33.31], [-2.62, 3.12, 32.5]], "largest_force_eV_per_A": 0.02}, "notes_on_the_results": {"warnings": ["ScNiBi's bare levels, and so the dipole, are those of its partly filled plane, and may be far from a real surface's. So may the line-up, where the crystals hardly bond.", "The Fermi level has reached r²SCAN's own valence band, whose carriers hold it back, so the barriers are less sure. The edges are read just behind the relaxed atoms.", "A negative barrier's size isn't reliable, since the edges were corrected after the charge had settled, and the k-mesh misses the band's extremum. It means that there is little or no barrier, and that the other is about the gap."]}, "run_times": ["structure search with the learned potential PET-MAD and D3 (98 atoms): 109 s on 16 vCPUs (Intel Xeon).", "r²SCAN+rVV10 potentials and edges of a bulk crystal in our DFT code (3 atoms): 10 s on 16 vCPUs (AMD EPYC).", "HSE06 band edges of a bulk crystal in our DFT code (3 atoms): 7 s on 16 vCPUs (AMD EPYC).", "r²SCAN+rVV10 relaxation of a slab in our DFT code, 3 runs (48 to 98 atoms): 78 to 546 s each on 16 vCPUs (AMD EPYC, Intel Xeon).", "r²SCAN+rVV10 single point of a slab in our DFT code, 3 runs (48 to 98 atoms): 57 to 333 s each on 16 vCPUs (AMD EPYC)."]}